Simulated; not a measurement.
{"series": "Adsorption of GaMe3 on α-Al₂O₃(0001), beyond DFT", "what_changes": "how the surface is ended", "about": "These values are gathered from the members' own records, and the series may have further members that aren't given here. A pair of members is compared in the methods that have both. The methods disagree on it if two put it in opposite orders, each by more than any stated margin, and it's otherwise too close to tell if one is within that margin. Signs are counted likewise. A percentage is null where the mean size is within the margin. Agreement between methods doesn't show that they're right.", "quantities": [{"quantity": "adsorption energy, in eV", "methods_and_checks": ["Plane-wave PAW DFT, with one adsorbate in a periodic slab's cell. A learned potential proposed the poses, r²SCAN+rVV10 relaxed the best, and the other functionals took its lowest structure, which they relaxed again on metals and left as it was elsewhere, so another form may be lower in them. Each value is for the lowest structure found in which the adsorbate stays whole, counted from the clean slab and the free adsorbate, and is negative for binding. A member that reacted in every start, or in effect in its lowest structure, is missing. Reactions weren't searched for and no barrier was calculated, so a member with no remark on a lower product may be only metastable too. Members can also differ in their cell, as each one's coverage shows, and unlike surfaces in their slab's thickness and in how fully they're ended. The methods beyond DFT are single points on r²SCAN+rVV10's structures. The RPA takes the whole slab and PBEsol's orbitals, and rSE adds renormalised single excitations. A CCSD(T)-corrected value is RPA+rSE's on the slab, or failing that r²SCAN+rVV10's, plus CCSD(T)'s difference from it on a capped cluster."], "members": [{"member": "bare α-Al₂O₃(0001)", "note": "0.7 per nm²; Ga bonded to the surface's O at 2.00 Å; the search also met a lower product of a reaction, at -3.02 eV in r²SCAN+rVV10; in r²SCAN+rVV10 its class is unchecked against measurements; in RPA+rSE its class is unchecked against measurements", "RPA+rSE": -1.66, "RPA": -1.38, "r²SCAN+rVV10": -1.8, "rev-vdW-DF2": -1.49, "RPBE-D3": -1.41, "HSE06-D3": -1.85, "ωB97M-V": -1.76}, {"member": "fluorinated α-Al₂O₃(0001), with 15.3 bridging F per nm²", "note": "0.7 per nm²; no bond to the surface; in r²SCAN+rVV10 its class is unchecked against measurements; in RPA+rSE its class is unchecked against measurements", "RPA+rSE": -0.33, "RPA": -0.24, "r²SCAN+rVV10": -0.4, "rev-vdW-DF2": -0.33, "RPBE-D3": -0.4, "HSE06-D3": -0.49, "ωB97M-V": -0.42}, {"member": "hydroxylated α-Al₂O₃(0001), with 15.3 bridging OH per nm²", "note": "0.7 per nm²; Ga bonded to the surface's O at 2.12 Å; in r²SCAN+rVV10 its class is unchecked against measurements; in RPA+rSE its class is unchecked against measurements", "RPA+rSE": -1.12, "RPA": -0.89, "r²SCAN+rVV10": -1.2, "rev-vdW-DF2": -0.99, "RPBE-D3": -1.0, "HSE06-D3": -1.24, "ωB97M-V": -1.2}], "agreement": {"margin": 0.05, "all methods": {"on_each_member's_sign": {"agree": 3, "disagree": 0}, "on_each_pair's_order": {"agree": 3, "disagree": 0}}, "RPA against RPA+rSE": {"on_each_member's_sign": {"agree": 3, "disagree": 0}, "on_each_pair's_order": {"agree": 3, "disagree": 0}, "mean_difference": 0.2, "mean_absolute_difference_as_percent_of_the_mean_size": 19.3, "mean_absolute_difference_in_changes_between_members_as_percent_of_their_mean_size": 14.3}, "r²SCAN+rVV10 against RPA+rSE": {"on_each_member's_sign": {"agree": 3, "disagree": 0}, "on_each_pair's_order": {"agree": 3, "disagree": 0}, "mean_difference": -0.0967, "mean_absolute_difference_as_percent_of_the_mean_size": 9.3, "mean_absolute_difference_in_changes_between_members_as_percent_of_their_mean_size": 5.3}, "rev-vdW-DF2 against RPA+rSE": {"on_each_member's_sign": {"agree": 3, "disagree": 0}, "on_each_pair's_order": {"agree": 3, "disagree": 0}, "mean_difference": 0.1, "mean_absolute_difference_as_percent_of_the_mean_size": 9.6, "mean_absolute_difference_in_changes_between_members_as_percent_of_their_mean_size": 12.8}, "RPBE-D3 against RPA+rSE": {"on_each_member's_sign": {"agree": 3, "disagree": 0}, "on_each_pair's_order": {"agree": 3, "disagree": 0}, "mean_difference": 0.1, "mean_absolute_difference_as_percent_of_the_mean_size": 14.1, "mean_absolute_difference_in_changes_between_members_as_percent_of_their_mean_size": 24.1}, "HSE06-D3 against RPA+rSE": {"on_each_member's_sign": {"agree": 3, "disagree": 0}, "on_each_pair's_order": {"agree": 3, "disagree": 0}, "mean_difference": -0.157, "mean_absolute_difference_as_percent_of_the_mean_size": 15.1, "mean_absolute_difference_in_changes_between_members_as_percent_of_their_mean_size": 5.3}, "ωB97M-V against RPA+rSE": {"on_each_member's_sign": {"agree": 3, "disagree": 0}, "on_each_pair's_order": {"agree": 3, "disagree": 0}, "mean_difference": -0.09, "mean_absolute_difference_as_percent_of_the_mean_size": 8.7, "mean_absolute_difference_in_changes_between_members_as_percent_of_their_mean_size": 1.5}}}]}